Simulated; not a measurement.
{"reaction": "Si(OCH3)4 + Si2H6 → SiH(OCH3)3 + CH3OSiH2SiH3", "what": "Exchange of ligands in the gas: CH3O on Si changes places with H on the Si of Si2H6.", "about": "One reaction of two uncharged molecules in the gas. The first is a precursor for atomic layer or chemical vapour deposition, a fragment of one or the product of its earlier exchanges, and the other a co-reactant, etchant, by-product or radical that it may meet. Such reactions run where doses overlap, and are only analogues of those on a surface. The reaction was listed by rule, so the same pair may react faster in another way, and its molecules may never have been made. Each is taken as a monomer, though some, such as BH3 and many of Al's, dimerise. Formulas show which atoms are joined, and no multiple bonds.", "method": {"program": "PySCF 2.15.1, in Gaussian basis sets with density fitting. Elements beyond Kr have scalar-relativistic core potentials, and lighter ones no relativity.", "search": "The learned potential OrbMol-v2 searched each molecule's shapes, conformers and spins. It sought the path from random guesses with the bonds half made, and by drawing the free molecules together, and followed each saddle down on both sides. Isomers of one complex are taken to interconvert freely.", "structures": "The lowest few forms of each molecule and the lowest path's saddles were relaxed in ωB97X-D3(BJ), in def2-TZVP with def2-SVP on C and H. So were that path's intermediates, and the reactants' complex and the deepest one where the potential binds them by over 34 kJ/mol, in one whole spin. That functional also gave the harmonic vibrations (by finite differences), the dipoles, the Mayer bond orders and the Hirshfeld charges, whose free atoms are spherical, spin-restricted Hartree–Fock ones.", "energies": "Single points on those structures in def2-TZVPD, with no counterpoise correction. ωB97M-V is the main method, and each molecule has the spin that is lowest in it. Open shells are unrestricted, and so is a singlet saddle, pair's complex or molecule with a partly filled d shell, where ωB97X-D3(BJ) finds that lower. Those states were tested for stability only in that functional, from which the others start. The d⁰ molecules of Cr, Ru and Os were tested too, unless a doubt says otherwise, but are taken as open shells only where all four functionals prefer that by 8 kJ/mol or more, since exact exchange favours it. Other singlet molecules are restricted and untested. r²SCAN has no exact exchange, and usually puts barriers too low. Spin–orbit coupling is left out, but for the levels of free O, OH and halogen atoms, which are from separate first-order PBE0 runs in our DFT code.", "CCSD(T)": "On restricted Hartree–Fock orbitals with a frozen core, in def2-TZVPP, plus MP2's change on going to def2-QZVPP. It isn't extrapolated to a complete basis. Transition metals' outer s and p shells, and the d shells of Ga to Br and In to I, are correlated in these valence bases with no counterpoise correction, which overbinds their saddles and complexes (by up to 26 kJ/mol, or 39%, in a few tests in MP2).", "thermal_terms": "Ideal gases at 1 bar, of rigid rotors with unscaled harmonic vibrations, each in one conformer. The entropy of modes under about 100 cm⁻¹ is damped by Grimme's formula. All the methods share these terms.", "rates": "Transition-state theory from the free reactants over each saddle, with Eckart's tunnelling. That is in series with their meeting, as hard spheres 5 Å across, and with the products' parting, by detailed balance with such a meeting (or for a single product, with its falling apart at kT/h). They're forward rates, in the limit of high pressure, with any complex in a steady state. An error of 10 kJ/mol changes one eightfold at 300 °C. The shared entropies' error can be tenfold too, and isn't in the spread."}, "known_errors": ["Against measurements on small molecules, ωB97M-V missed three of our five marks. Its reaction enthalpies are off by 7 kJ/mol on average (8%) in 27 cases with no transition metal, which passed, and by 20 (24%) in 14 with one, which missed. Its 16 rates of abstraction are off threefold on average, which passed. Its 12 other rates are off twentyfold, and their changes between like cases by 106%, which missed. The worst are its only two of transition metals: Ti(NMe2)4 with NH3 is ten million times too slow, for no known reason, and Fe(CO)4 with H2, which changes spin, 20,000 times too fast. Its 20 activation energies are off by 7 kJ/mol (42%), which missed. In that order CCSD(T), which lacks that Ti case, is off by 6%, 16%, elevenfold, eightfold and 21%. Four more cases have no calculated rate. Nearly all the rates are of silanes and germanes, and none is of Mo, W, Ru, Rh or Ir, nor of an exchange between centres, a silylation, an addition to an oxo or a transfer of O.", "In 47 random cases with a rate, most of them small, a separate search from other random starts gave one over ten times higher in 1 (2%), by 300,000 times, and over ten times lower in 2.", "DFT refines only the potential's lowest saddle for a stage, unless that fails. "], "molecules": {"Si(OCH3)4": {"spin": "singlet", "reacting_bonds": ["Si–O 1.63 Å, order 1.21"], "charges_e": ["Si +0.55"], "dipole_D": 0.01, "symmetry_number": 2}, "Si2H6": {"spin": "singlet", "reacting_bonds": ["Si–H 1.49 Å, order 0.95"], "charges_e": ["Si +0.20"], "dipole_D": 0.0, "symmetry_number": 6}, "SiH(OCH3)3": {"spin": "singlet", "reacting_bonds": ["Si–H 1.48 Å, order 0.97"], "charges_e": ["Si +0.50"], "dipole_D": 1.43, "symmetry_number": 1}, "CH3OSiH2SiH3": {"spin": "singlet", "reacting_bonds": ["Si–O 1.65 Å, order 1.14"], "charges_e": ["Si +0.29"], "dipole_D": 1.21, "symmetry_number": 1}}, "reaction_enthalpy_at_298_K_kJ_mol": {"ωB97M-V": 43.0, "PW6B95-D3(BJ)": 41.4, "PBE0-D3(BJ)": 42.2, "r²SCAN-D4": 44.5, "CCSD(T)": 43.5, "range": "3.1 kJ/mol, 7% of their mean size", "signs": "agree"}, "of_which_zero_point_kJ_mol": 1.6, "reaction_entropy_at_298_K_J_mol_K": 35.0, "ωB97M-V_reaction_free_energy_at_1_bar_kJ_mol": {"100 °C": 30.0, "200 °C": 26.7, "300 °C": 23.5, "400 °C": 20.2}, "paths": [{"whole_spin": "singlet", "tries": 176, "path": "The lowest found. A lower one may exist.", "stages": [{"saddle_between": "the reactants' complex and the products' complex, by descents in DFT", "imaginary_mode_cm-1": "173i", "enthalpy_over_the_free_reactants_at_298_K_kJ_mol": {"ωB97M-V": 106.4, "PW6B95-D3(BJ)": 97.1, "PBE0-D3(BJ)": 99.7, "r²SCAN-D4": 102.9, "range": "9.3 kJ/mol, 9% of their mean size", "signs": "agree"}, "of_which_zero_point_kJ_mol": 10.9, "entropy_at_298_K_J_mol_K": -189.1, "parting": ["Si–O 1.74 Å, order 0.77", "Si–H 1.62 Å, order 0.57"], "forming": ["Si–H 1.76 Å, order 0.33", "Si–O 1.88 Å, order 0.58"], "other_bonds_between_the_two": ["Si–Si 2.79 Å, order 0.12"], "charge_on_the_first_reactants_atoms_e": 0.11, "structure_Å": "C 0.00 0.00 0.00; H -0.20 -1.08 0.12; H 0.96 0.24 0.48; H 0.07 0.24 -1.08; O -1.00 0.79 0.61; Si -2.57 0.36 0.86; O -3.72 1.09 -0.06; C -3.92 2.48 -0.18; H -4.38 2.90 0.73; H -2.97 3.02 -0.37; H -4.60 2.66 -1.03; O -2.90 -0.08 2.51; C -2.98 -1.41 3.07; H -3.17 -1.30 4.14; H -3.80 -1.95 2.58; H -2.03 -1.93 2.89; O -2.71 -1.20 0.31; C -2.90 -1.52 -1.05; H -2.81 -2.61 -1.17; H -2.14 -1.04 -1.70; H -3.89 -1.19 -1.40; Si -0.19 1.79 3.50; H 0.49 0.49 3.24; H 0.22 2.23 4.86; H 0.31 2.80 2.52; Si -2.49 1.51 3.40; H -2.87 0.79 4.67; H -2.58 1.84 1.81; H -3.23 2.80 3.63"}]}], "rates": {"°C": [100, 200, 300, 400], "log10_rate_constant_cm3_per_molecule_and_s": {"ωB97M-V": [-31.1, -27.8, -25.5, -23.9], "PW6B95-D3(BJ)": [-29.8, -26.7, -24.7, -23.2], "PBE0-D3(BJ)": [-30.2, -27.0, -24.9, -23.4], "r²SCAN-D4": [-30.6, -27.4, -25.2, -23.7], "range": [1.3, 1.1, 0.8, 0.7]}, "ωB97M-V_log10_chance_per_collision": [-21.7, -18.3, -16.2, -14.6], "ωB97M-V_limited_at_300_°C_by": "a saddle", "ωB97M-V_tunnelling_factor_at_the_highest_saddle": [1.0, 1.0, 1.0, 1.0]}, "run_times": ["search over shapes, conformers and spins, with the learned potential OrbMol-v2, 4 runs (8 to 21 atoms): 16 to 131 s each on 4 vCPUs (AMD EPYC, Intel Xeon).", "ωB97X-D3(BJ) relaxations and vibrations, and single points in four functionals, in PySCF, 3 runs (12 to 21 atoms): 173 to 1,217 s each on 8 vCPUs (AMD EPYC, Intel Xeon).", "ωB97X-D3(BJ) relaxations and vibrations, and single points in four functionals, in PySCF (8 atoms): 60 s on 4 vCPUs (AMD EPYC).", "search for a reaction's path, with the learned potential OrbMol-v2, 2 runs (29 atoms): 988 to 1,329 s each on 16 vCPUs (AMD EPYC).", "ωB97X-D3(BJ) saddle search and vibrations, and single points in four functionals, in PySCF (29 atoms): 6,331 s on 16 vCPUs (AMD EPYC).", "CCSD(T) in a triple-zeta basis, and MP2 in that and a quadruple-zeta one, in PySCF (21 atoms): 3,160 s on 32 vCPUs (AMD EPYC).", "CCSD(T) in a triple-zeta basis, and MP2 in that and a quadruple-zeta one, in PySCF (8 atoms): 59 s on 4 vCPUs (AMD EPYC).", "CCSD(T) in a triple-zeta basis, and MP2 in that and a quadruple-zeta one, in PySCF (17 atoms): 2,056 s on 16 vCPUs (Intel Xeon).", "CCSD(T) in a triple-zeta basis, and MP2 in that and a quadruple-zeta one, in PySCF (12 atoms): 184 s on 8 vCPUs (AMD EPYC)."]}